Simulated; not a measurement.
{"material": "F-43m BP(111)B on Pmn2₁ AgCd₂GaS₄(110)", "family": "junctions of semiconductors and insulators", "design": {"substrate": "AgCd2GaS4", "film": "BP", "fit": 1}, "method": "One abrupt interface between two stoichiometric slabs in vacuum, at 0 K, with the film strained to the substrate. Indices are on the axes of each space group's standard setting. Each crystal was relaxed beforehand in r²SCAN+rVV10 in VASP. The learned potential PET-MAD ranked its faces and endings, and with D3 chose the arrangement, and but for magnetic metals and some other magnets set the film's thinning and inner displacements and each slab's far face, which DFT holds as they are. r²SCAN+rVV10 in our DFT code (PAW, 480 eV, dipole correction) relaxed up to 6 Å on each side of the interface, and the same atoms of each slab alone, for up to three pairs of endings. The values are those of the pair whose joined cell has the lowest energy in that DFT, once their unlike far faces are allowed for. The joined cells have the same atoms, and what one far face costs more than another is taken from single points of the same method, on slabs as wide as one repeat of the ending, which have those far faces, as the potential relaxed them, under the same top. Band edges are those of the unstrained bulk crystals in HSE06, plus any spin–orbit shift, lined up by the atoms' potentials in each slab's middle, and followed to the interface along any field there. The spin–orbit shifts of AgCd₂GaS₄ are from r²SCAN in VASP.", "check_against_measurements": {"summary": "The valence offsets were compared with published measurements on 103 pairs, whatever face was measured, and the conduction offsets on 40, many of them derived from measured gaps. They were 0.91 and 0.93 eV off (root mean square). Half of the valence offsets were within 0.38 eV, but 19 missed by over 1 eV, and the worst by 3.9 eV. Sorted afterwards, those with a face that is said to be made neutral by a partly filled plane, or with a warning of a field, did no better than predicting no change, and those with a gap of over 6 eV were about 1.2 eV off. The work and the dipole are unchecked. About a fifth of the library was added after this comparison: most of its magnets, ordered alloys and semimetals, every crystal of over 24 atoms, and those with Pr, Nd or a noble gas.", "properties": {"valence offset": {"bar": "missed, with a mean error in a change of 0.92 eV, against a bar of 0.35 and 1.76 for predicting no change", "least_change_taken_as_resolved": "0.95 eV"}, "conduction offset": {"bar": "missed, with a mean error in a change of 0.70 eV, against a bar of 0.35 and 1.42 for predicting no change", "least_change_taken_as_resolved": "0.95 eV"}}}, "known_limit": "Our DFT code often warns that a k-mesh, which is shifted off Γ, lacks the crystal's symmetry. For 107 bulk crystals with that warning, the HSE06 gaps were within 0.1 eV of VASP's. Its effect on the slabs is untested.", "warnings": ["Nothing tests how far the two crystals would react in time, or whether this interface could be grown. Other faces, endings or oxygen contents can give very different values."], "caution": "Some of these results are doubtful; see the notes after them.", "substrate": {"formula": "AgCd2GaS4", "space_group": "Pmn2_1", "lattice_lengths_A": [8.135, 6.902, 6.609], "face": "(110)", "cells_in_the_ending": 1, "outer_planes_before_relaxing": "AgS, CdS at 0.5 Å, CdS at 1.3 Å, GaS at 1.8 Å", "on_the_relaxed_bare_face": "each element's outermost atom lies at a depth of 0.0 Å for S, 0.6 Å for Ag, 1.0 Å for Cd and 1.7 Å for Ga", "hse06_gap_eV": 2.23, "r2scan_rvv10_gap_without_spin_orbit_coupling_eV": 1.56, "spin_orbit_coupling_included": true, "bare_ionisation_energy_eV": 6.52, "bare_electron_affinity_eV": 4.29}, "film": {"formula": "BP", "space_group": "F-43m", "lattice_lengths_A": [4.527, 4.527, 4.527], "face": "(111)B", "cells_in_the_ending": 4, "outer_planes_before_relaxing": "B, P₄ at 2.0 Å, B₄ at 2.6 Å", "on_the_relaxed_bare_face": "each element's outermost atom lies at a depth of 0.0 Å for B and 0.5 Å for P", "note": "The lattice lengths are the unstrained crystal's, and the bare levels the strained film's.", "hse06_gap_eV": 1.95, "r2scan_rvv10_gap_without_spin_orbit_coupling_eV": 1.38, "spin_orbit_coupling_included": false, "bare_ionisation_energy_eV": 5.69, "bare_electron_affinity_eV": 3.75}, "fit": "8 cells of BP(111)B on 1 of AgCd₂GaS₄(110), in 70.5 Å² and 224 atoms; the film is strained by +3.2% and −3.8% in the plane and +0.2% along its normal", "values": {"valence_offset_eV": 0.67, "conduction_offset_eV": 0.39, "work_of_separation_J_per_m2": 0.69, "shortest_distance_across_A": 1.75, "interface_dipole_eV": -0.15, "alignment": "staggered (type II), with the lower conduction edge in AgCd₂GaS₄ and the higher valence edge in BP"}, "standard_errors": {"valence_offset_eV": 0.08, "conduction_offset_eV": 0.08, "interface_dipole_eV": 0.08}, "definitions": {"valence_offset_eV": "The film's valence edge less the substrate's.", "conduction_offset_eV": "The film's conduction edge less the substrate's.", "work_of_separation_J_per_m2": "The energy to part the interface into two relaxed slabs, with the film still strained.", "shortest_distance_across_A": "The shortest distance between an atom of the substrate and one of the film.", "interface_dipole_eV": "How far joining raises the film's levels against the substrate's, from where a common vacuum level puts them.", "standard_errors": "Rough allowances for tied endings, a field in a slab, charge in r²SCAN's bands or a semimetal's gap on the k-mesh. They aren't statistical, and leave out the method's own error."}, "search": ["the learned potential PET-MAD, with D3's dispersion, relaxed 32 placings of 2 pairs of endings, and has a work of separation of 0.75 J/m² for this one", "AgCd₂GaS₄ ends, before relaxing and in one cell of its face, in AgS, CdS at 0.5 Å, CdS at 1.3 Å, GaS at 1.8 Å", "BP(111)B is made neutral by a partly filled outer plane, and ends, before relaxing and in 4 cells of its face, in B, P₄ at 2.0 Å, B₄ at 2.6 Å"], "other_endings": ["in the same DFT with BP ending in P₃, B₄ at 0.7 Å, P₄ at 2.6 Å, which ranks 0.23 J/m² behind: valence offset +0.34 eV, conduction offset +0.06 eV, dipole +0.23 eV and work of separation 0.76 J/m², with a bare ionisation energy of 6.41 eV for BP and P–S nearest across (its joined cell's furthest atom, of Ag, moved 1.01 Å; less sure, for a field in a slab and states deep in a bare slab's gap)"], "bonding": "shortest distance across 1.75 Å (B–S, the film's atom first); contacts within 1.17 times their covalent radii and 0.7 Å of both atoms' shortest: B–S 2.8 per nm² at 1.75–1.76 Å, B–Ag 1.4 per nm² at 2.33 Å, B–Cd 1.4 per nm² at 2.39 Å, P–Ag 1.4 per nm² at 2.50 Å, P–Cd 2.8 per nm² at 2.55–2.75 Å", "structure": {"cell_A": [[6.609, 0.0, 0.0], [0.0, 10.669, 0.0], [0.0, 0.0, 64.0]], "symbols": "Ag S Cd S Cd S Ga S S Ga S Cd S Cd S Ag Ag S Cd S Cd S Ga S S Ga S Cd S Cd S Ag Ag S Cd S Cd S Ga S S Ga S Cd S Cd S Ag Ag S Cd S Cd S Ga S S Ga S Cd S Cd S Ag Ag S Cd S Cd S Ga S S Ga S Cd S Cd S Ag B B B P P P P B B B B P P P P B B B B P P P P B B B B P P P P B B B B P P P P B B B B P P P P B B B B P P P P B B B B P P P P B B B B P P P P B B B B P P P P B B B B P P P P B B B B P P P P B B B B P P P P B B B B P P P P B B B B P P P P B B B B P P P P B B B B P P P P B B B B P P P P B", "substrate_atoms": 80, "positions_from_the_learned_potential_A": [[0.32, 2.09, 8.24], [2.61, 1.43, 7.67], [3.55, 3.47, 8.63], [5.82, 4.29, 8.13], [0.24, 8.74, 9.5], [2.61, 8.67, 8.87], [3.26, 0.12, 9.36], [5.59, 0.18, 9.37], [2.23, 4.9, 10.22], [6.56, 4.82, 10.16], [5.8, 6.9, 10.76], [3.29, 7.12, 10.72], [2.55, 0.92, 11.41], [0.01, 1.1, 11.52], [5.82, 3.46, 11.86], [3.28, 3.33, 11.94], [0.01, 7.91, 12.91], [2.54, 7.79, 13.05], [3.33, 10.18, 13.35], [5.87, 10.3, 13.46], [0.03, 4.17, 14.14], [2.57, 4.3, 14.24], [3.32, 6.41, 14.68], [5.59, 6.4, 14.69], [2.29, 0.42, 15.45], [0.01, 0.41, 15.46], [5.87, 2.52, 15.91], [3.33, 2.65, 16.01], [2.57, 7.19, 16.69], [0.03, 7.31, 16.8], [5.85, 9.69, 17.1], [3.31, 9.58, 17.24], [0.01, 3.45, 18.17], [2.54, 3.33, 18.31], [3.33, 5.71, 18.61], [5.87, 5.83, 18.72], [0.03, 10.38, 19.4], [2.57, 10.5, 19.5], [3.32, 1.94, 19.95], [5.59, 1.93, 19.96], [2.29, 6.62, 20.72], [0.01, 6.61, 20.73], [5.87, 8.72, 21.17], [3.33, 8.85, 21.27], [2.57, 2.73, 21.95], [0.03, 2.84, 22.06], [5.85, 5.23, 22.36], [3.31, 5.11, 22.5], [0.01, 9.65, 23.44], [2.54, 9.53, 23.58], [3.33, 1.25, 23.88], [5.87, 1.36, 23.98], [0.03, 5.91, 24.67], [2.57, 6.04, 24.76], [3.32, 8.15, 25.21], [5.59, 8.14, 25.22], [2.29, 2.16, 25.98], [0.01, 2.15, 25.99], [5.87, 4.26, 26.44], [3.33, 4.38, 26.54], [2.57, 8.93, 27.22], [0.03, 9.05, 27.33], [5.85, 0.76, 27.62], [3.31, 0.64, 27.76], [0.02, 5.29, 28.68], [2.55, 5.04, 28.83], [3.23, 7.5, 29.27], [5.79, 7.61, 29.16], [0.07, 1.27, 29.96], [2.6, 1.32, 30.21], [3.37, 3.45, 30.22], [5.65, 3.55, 30.25], [2.13, 8.31, 31.42], [6.47, 8.49, 31.15], [5.79, 10.49, 31.83], [3.26, 10.64, 32.49], [3.24, 4.29, 32.36], [6.24, 3.68, 32.67], [5.33, 6.81, 32.29], [1.55, 6.25, 32.89], [2.19, 8.72, 56.32], [3.8, 0.65, 56.31], [5.4, 8.72, 56.33], [5.48, 10.56, 56.15], [3.8, 7.71, 56.13], [2.11, 10.56, 56.15], [0.49, 7.85, 56.09], [3.8, 7.81, 54.1], [5.46, 10.5, 54.1], [0.5, 7.83, 54.05], [2.15, 10.5, 54.1], [0.5, 9.65, 53.45], [5.45, 6.97, 53.44], [3.8, 9.63, 53.46], [2.15, 6.97, 53.44], [5.46, 6.98, 51.48], [0.5, 9.65, 51.48], [2.15, 6.98, 51.48], [3.8, 9.65, 51.48], [2.15, 8.78, 50.83], [3.8, 0.78, 50.83], [5.46, 8.78, 50.83], [0.5, 0.78, 50.83], [3.8, 0.76, 48.87], [2.15, 8.76, 48.87], [0.5, 0.76, 48.87], [5.46, 8.76, 48.87], [3.8, 7.9, 48.21], [5.46, 10.56, 48.21], [0.5, 7.9, 48.21], [2.15, 10.56, 48.21], [5.46, 10.54, 46.25], [3.8, 7.87, 46.25], [2.15, 10.54, 46.25], [0.5, 7.87, 46.25], [5.46, 7.01, 45.59], [0.5, 9.67, 45.59], [2.15, 7.01, 45.59], [3.8, 9.67, 45.59], [0.5, 9.65, 43.63], [5.46, 6.98, 43.63], [3.8, 9.65, 43.63], [2.15, 6.98, 43.63], [3.8, 0.78, 42.97], [2.15, 8.78, 42.97], [0.5, 0.78, 42.97], [5.46, 8.78, 42.97], [2.15, 8.76, 41.01], [3.8, 0.76, 41.01], [5.46, 8.76, 41.01], [0.5, 0.76, 41.01], [5.46, 10.56, 40.36], [3.8, 7.9, 40.36], [2.15, 10.56, 40.36], [0.5, 7.9, 40.36], [3.82, 7.92, 38.42], [5.45, 10.58, 38.38], [0.52, 7.93, 38.42], [2.14, 10.58, 38.37], [0.47, 9.72, 37.68], [5.49, 7.05, 37.82], [3.8, 9.73, 37.74], [2.17, 7.07, 37.79], [5.54, 7.07, 35.92], [0.48, 9.75, 35.65], [2.18, 7.13, 35.85], [3.75, 9.74, 35.78], [2.14, 8.88, 35.09], [3.76, 0.85, 35.02], [5.37, 8.82, 35.12], [0.48, 0.89, 35.07], [4.79, 7.41, 33.85], [5.5, 3.38, 56.32], [0.49, 5.99, 56.31], [2.09, 3.38, 56.33], [2.18, 5.23, 56.15], [0.49, 2.37, 56.13], [5.41, 5.23, 56.15], [3.8, 2.51, 56.09], [0.5, 2.47, 54.1], [2.15, 5.16, 54.1], [3.8, 2.5, 54.05], [5.45, 5.16, 54.1], [3.8, 4.31, 53.45], [2.15, 1.63, 53.44], [0.5, 4.29, 53.46], [5.46, 1.63, 53.44], [2.15, 1.65, 51.48], [3.8, 4.31, 51.48], [5.46, 1.65, 51.48], [0.5, 4.31, 51.48], [5.46, 3.45, 50.83], [0.5, 6.12, 50.83], [2.15, 3.45, 50.83], [3.8, 6.12, 50.83], [0.5, 6.09, 48.87], [5.46, 3.42, 48.87], [3.8, 6.09, 48.87], [2.15, 3.42, 48.87], [0.5, 2.56, 48.21], [2.15, 5.23, 48.21], [3.8, 2.56, 48.21], [5.46, 5.23, 48.21], [2.15, 5.2, 46.25], [0.5, 2.54, 46.25], [5.46, 5.2, 46.25], [3.8, 2.54, 46.25], [2.15, 1.67, 45.59], [3.8, 4.34, 45.59], [5.46, 1.67, 45.59], [0.5, 4.34, 45.59], [3.8, 4.31, 43.63], [2.15, 1.65, 43.63], [0.5, 4.31, 43.63], [5.46, 1.65, 43.63], [0.5, 6.12, 42.97], [5.46, 3.45, 42.97], [3.8, 6.12, 42.97], [2.15, 3.45, 42.97], [5.46, 3.42, 41.01], [0.5, 6.09, 41.01], [2.15, 3.42, 41.01], [3.8, 6.09, 41.01], [2.15, 5.23, 40.36], [0.5, 2.56, 40.36], [5.46, 5.23, 40.36], [3.8, 2.56, 40.36], [0.49, 2.56, 38.39], [2.16, 5.25, 38.41], [3.8, 2.58, 38.38], [5.46, 5.24, 38.42], [3.81, 4.41, 37.72], [2.15, 1.72, 37.71], [0.5, 4.38, 37.79], [5.44, 1.71, 37.69], [2.13, 1.72, 35.72], [3.83, 4.43, 35.72], [5.44, 1.73, 35.69], [0.49, 4.4, 35.87], [5.47, 3.57, 35.12], [0.59, 6.2, 35.22], [2.12, 3.58, 35.17], [3.85, 6.32, 35.2], [1.82, 3.83, 33.29]], "relaxed_positions_A": [[0.32, 2.09, 8.24], [2.61, 1.43, 7.67], [3.55, 3.47, 8.63], [5.82, 4.29, 8.13], [0.24, 8.74, 9.5], [2.61, 8.67, 8.87], [3.26, 0.12, 9.36], [5.59, 0.18, 9.37], [2.23, 4.9, 10.22], [6.56, 4.82, 10.16], [5.8, 6.9, 10.76], [3.29, 7.12, 10.72], [2.55, 0.92, 11.41], [0.01, 1.1, 11.52], [5.82, 3.46, 11.86], [3.28, 3.33, 11.94], [0.01, 7.91, 12.91], [2.54, 7.79, 13.05], [3.33, 10.18, 13.35], [5.87, 10.3, 13.46], [0.03, 4.17, 14.14], [2.57, 4.3, 14.24], [3.32, 6.41, 14.68], [5.59, 6.4, 14.69], [2.29, 0.42, 15.45], [0.01, 0.41, 15.46], [5.87, 2.52, 15.91], [3.33, 2.65, 16.01], [2.57, 7.19, 16.69], [0.03, 7.31, 16.8], [5.85, 9.69, 17.1], [3.31, 9.58, 17.24], [0.01, 3.45, 18.17], [2.54, 3.33, 18.31], [3.33, 5.71, 18.61], [5.87, 5.83, 18.72], [0.03, 10.38, 19.4], [2.57, 10.5, 19.5], [3.32, 1.94, 19.95], [5.59, 1.93, 19.96], [2.29, 6.62, 20.72], [0.01, 6.61, 20.73], [5.87, 8.72, 21.17], [3.33, 8.85, 21.27], [2.57, 2.73, 21.95], [0.03, 2.84, 22.06], [5.85, 5.23, 22.36], [3.31, 5.11, 22.5], [0.01, 9.65, 23.44], [2.54, 9.53, 23.58], [3.33, 1.25, 23.88], [5.87, 1.36, 23.98], [0.03, 5.91, 24.67], [2.57, 6.04, 24.76], [3.32, 8.15, 25.21], [5.59, 8.14, 25.22], [2.29, 2.16, 25.98], [0.01, 2.15, 25.99], [5.87, 4.26, 26.44], [3.33, 4.38, 26.54], [2.57, 8.93, 27.22], [0.03, 9.05, 27.33], [5.85, 0.76, 27.62], [3.31, 0.64, 27.76], [0.03, 5.26, 28.68], [2.55, 4.98, 28.84], [3.22, 7.46, 29.24], [5.77, 7.58, 29.15], [0.08, 1.23, 29.97], [2.61, 1.23, 30.21], [3.38, 3.34, 30.17], [5.66, 3.52, 30.28], [2.1, 8.2, 31.39], [6.45, 8.46, 31.15], [5.76, 10.45, 31.82], [3.21, 10.46, 32.57], [3.21, 4.2, 32.32], [6.12, 3.79, 32.72], [5.28, 6.82, 32.31], [1.53, 6.16, 32.89], [2.21, 8.79, 56.35], [3.82, 0.72, 56.34], [5.42, 8.79, 56.35], [5.5, 10.64, 56.17], [3.82, 7.78, 56.15], [2.13, 10.64, 56.17], [0.51, 7.92, 56.11], [3.82, 7.88, 54.13], [5.48, 10.57, 54.13], [0.52, 7.9, 54.07], [2.17, 10.57, 54.13], [0.52, 9.72, 53.47], [5.47, 7.04, 53.46], [3.82, 9.7, 53.48], [2.17, 7.04, 53.46], [5.48, 7.05, 51.51], [0.52, 9.72, 51.51], [2.17, 7.05, 51.51], [3.82, 9.72, 51.51], [2.17, 8.86, 50.85], [3.82, 0.86, 50.85], [5.48, 8.86, 50.85], [0.52, 0.86, 50.85], [3.82, 0.83, 48.89], [2.17, 8.83, 48.89], [0.52, 0.83, 48.89], [5.48, 8.83, 48.89], [3.82, 7.97, 48.23], [5.48, 10.64, 48.23], [0.52, 7.97, 48.23], [2.17, 10.64, 48.23], [5.48, 10.61, 46.27], [3.82, 7.94, 46.27], [2.17, 10.61, 46.27], [0.52, 7.94, 46.27], [5.48, 7.08, 45.62], [0.52, 9.75, 45.62], [2.17, 7.08, 45.62], [3.82, 9.75, 45.62], [0.52, 9.72, 43.65], [5.48, 7.05, 43.65], [3.82, 9.72, 43.65], [2.17, 7.05, 43.65], [3.82, 0.86, 43.0], [2.17, 8.86, 43.0], [0.52, 0.86, 43.0], [5.48, 8.86, 43.0], [2.17, 8.83, 41.04], [3.82, 0.83, 41.04], [5.48, 8.83, 41.04], [0.52, 0.83, 41.04], [5.48, 10.64, 40.38], [3.82, 7.97, 40.38], [2.17, 10.64, 40.38], [0.52, 7.97, 40.38], [3.84, 7.98, 38.44], [5.47, 10.64, 38.4], [0.53, 7.99, 38.44], [2.16, 10.64, 38.4], [0.49, 9.77, 37.7], [5.51, 7.11, 37.83], [3.82, 9.78, 37.76], [2.19, 7.14, 37.8], [5.56, 7.11, 35.91], [0.51, 9.78, 35.66], [2.2, 7.19, 35.87], [3.77, 9.79, 35.82], [2.18, 8.94, 35.05], [3.78, 0.89, 35.02], [5.38, 8.87, 35.13], [0.5, 0.94, 35.1], [4.76, 7.46, 33.87], [5.52, 3.46, 56.35], [0.51, 6.06, 56.34], [2.11, 3.46, 56.35], [2.2, 5.3, 56.17], [0.51, 2.45, 56.15], [5.43, 5.3, 56.17], [3.82, 2.58, 56.11], [0.52, 2.55, 54.13], [2.17, 5.24, 54.13], [3.82, 2.57, 54.07], [5.47, 5.24, 54.13], [3.82, 4.39, 53.47], [2.17, 1.7, 53.46], [0.52, 4.37, 53.48], [5.48, 1.7, 53.46], [2.17, 1.72, 51.51], [3.82, 4.39, 51.51], [5.48, 1.72, 51.51], [0.52, 4.39, 51.51], [5.48, 3.52, 50.85], [0.52, 6.19, 50.85], [2.17, 3.52, 50.85], [3.82, 6.19, 50.85], [0.52, 6.16, 48.89], [5.48, 3.5, 48.89], [3.82, 6.16, 48.89], [2.17, 3.5, 48.89], [0.52, 2.63, 48.23], [2.17, 5.3, 48.23], [3.82, 2.63, 48.23], [5.48, 5.3, 48.23], [2.17, 5.28, 46.27], [0.52, 2.61, 46.27], [5.48, 5.28, 46.27], [3.82, 2.61, 46.27], [2.17, 1.74, 45.62], [3.82, 4.41, 45.62], [5.48, 1.74, 45.62], [0.52, 4.41, 45.62], [3.82, 4.39, 43.65], [2.17, 1.72, 43.65], [0.52, 4.39, 43.65], [5.48, 1.72, 43.65], [0.52, 6.19, 43.0], [5.48, 3.52, 43.0], [3.82, 6.19, 43.0], [2.17, 3.52, 43.0], [5.48, 3.5, 41.04], [0.52, 6.16, 41.04], [2.17, 3.5, 41.04], [3.82, 6.16, 41.04], [2.17, 5.3, 40.38], [0.52, 2.63, 40.38], [5.48, 5.3, 40.38], [3.82, 2.63, 40.38], [0.51, 2.62, 38.41], [2.17, 5.32, 38.43], [3.82, 2.64, 38.39], [5.47, 5.3, 38.44], [3.82, 4.46, 37.75], [2.17, 1.77, 37.74], [0.51, 4.45, 37.82], [5.47, 1.77, 37.72], [2.16, 1.76, 35.75], [3.83, 4.49, 35.74], [5.45, 1.77, 35.69], [0.51, 4.46, 35.9], [5.49, 3.61, 35.18], [0.62, 6.24, 35.21], [2.11, 3.61, 35.21], [3.85, 6.36, 35.23], [1.82, 3.89, 33.34]], "largest_force_eV_per_A": 0.029}, "notes_on_the_results": {"warnings": ["The slab of BP carries a field, by which its levels are put 0.56 eV higher at the interface than in its middle. The values are less sure for that.", "Alone, the slab of BP has states deep in its gap, as a face that isn't fully reconstructed does. Its bare levels, the dipole and the work may therefore be far from a real surface's, and so may the line-up where the crystals hardly bond.", "The joined cell has next to no gap in r²SCAN, so the offsets depend on how the states there are filled.", "The joined cell has rearranged, moving an atom of Ag in AgCd₂GaS₄ by 1.9 Å and an atom of B in BP by 1.7 Å, and another search could end elsewhere.", "The crystals have begun to react or mix, and the values include that. These atoms have lost at least half of their shortest bonds to their own crystal, and are bonded to the other: 1 S of AgCd₂GaS₄ (from Ag to B).", "Alone, the slab of BP has rearranged, moving an atom of B by 2.2 Å. Its bare levels are that slab's, and the work is measured against it.", "The comparison with measurements ranked the pairs of endings by their works of separation less the learned potential's costs of cutting their faces, and wasn't repeated with this ranking."]}, "run_times": ["structure search with the learned potential PET-MAD and D3 (224 atoms): 1,257 s on 16 vCPUs (AMD EPYC).", "r²SCAN+rVV10 potentials and edges of a bulk crystal in our DFT code, 2 runs (2 to 16 atoms): 6 to 10 s each on 16 vCPUs (AMD EPYC, Intel Xeon).", "HSE06 band edges of a bulk crystal in our DFT code, 2 runs (2 to 16 atoms): 7 to 14 s each on 16 vCPUs (AMD EPYC, Intel Xeon).", "r²SCAN+rVV10 relaxation of a slab in our DFT code, 5 runs (80 to 224 atoms): 118 to 3,200 s each on 16 vCPUs (AMD EPYC, Intel Xeon).", "r²SCAN+rVV10 single point of a slab in our DFT code, 5 runs (80 to 224 atoms): 44 to 410 s each on 16 vCPUs (AMD EPYC, Intel Xeon).", "r²SCAN+rVV10 single points of two or three slabs that differ in their far faces, for the ranking, in our DFT code (72 to 80 atoms): 199 s on 16 vCPUs (Intel Xeon).", "HSE06 band edges of AgCd₂GaS₄, at listed points and over the zone, in our DFT code (16 atoms): 19 s on 16 vCPUs (AMD EPYC).", "HSE06 band edges of BP, at listed points and over the zone, in our DFT code (2 atoms): 7 s on 16 vCPUs (AMD EPYC)."]}